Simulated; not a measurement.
{"property": "energy of a planar fault", "host": "BN", "host_structure": "zinc-blende", "fault": "antiphase boundary on (1 1 0)", "condition": "2×10²⁰ free electrons per cm³", "series": ["The antiphase boundary on (1 1 0) in zinc-blende BN, by free carriers"], "definition": "The energy is the excess over the perfect crystal, for each unit of the fault's area. The two elements change places across the boundary, so that as built like atoms bond, as many of each. As it relaxed, its two sides moved 0.2 Å sideways from the ideal structure's. The carriers have a uniform background of opposite charge in place of dopants, in the neutral crystal's lattice. The smearing weakens their binding, and a deep level can draw only on the carriers of this short cell.", "method": "r²SCAN, with plane waves and PAW, in a periodic cell of 92 atoms with no vacuum, and two boundaries in its 59 Å. Its structure was searched for in the unstrained neutral crystal. The learned potential PET-MAD relaxed 4 shaken starts, and 4 in cells doubled in the plane. r²SCAN relaxed the ideal structure, the potential's lowest and a shake of the best, with the atoms and the cell's third vector free. No atom was added or removed. The best was then shaken and relaxed again with the free carriers, so a quite different form that this favours would be missed. The plane waves faded out smoothly about a cutoff of 510 eV, with Gaussian smearing of 0.1 eV, and energies are taken to zero width. It was relaxed on 20×14×1 k-points, and its energy is on 40×28×2. The DFT code's search for lower electronic states ran on each final structure, on the coarser mesh, and included magnetic ones. HSE06, PBEsol and LDA repeated it as single points on r²SCAN's structures, at 480, 480 and 480 eV. The structures were scaled by 0.999 for PBEsol and 0.992 for LDA, which brings the pure host to that functional's own volume. HSE06 took the coarser mesh, and its energies add r²SCAN's change from that to the finer one. There is no spin–orbit coupling, and no vibration or temperature. Neighbours are listed out to 1.91 Å, or to 1.22 times the nearest one's distance if that is more.", "known_errors": "Boundaries of this sort haven't been checked against measurements. Cells half as long again moved 14 faults' energies by 1.2 mJ/m² (0.5%) on average, and at most by 9 (2.5%). A search with about three times the starts changed none of 19 boundaries drawn at random. The effect of strain or of carriers hasn't been checked against measurements.", "fault_energy_mJ_per_m2": {"r2SCAN": 6164, "HSE06": 6111, "PBEsol": 5815, "LDA": 5982}, "agreement": "The methods agree on the sign. They span 349, or 6% of their mean size.", "at_the_fault_r2SCAN": {"energy_for_each_cell_of_the_plane_meV": 3544.5, "area_of_that_cell_ang2": 9.21, "on_the_coarser_mesh_mJ_per_m2": 6164, "expansion_along_the_normal_ang": 0.072, "nearest_inequivalent_atoms": [{"element": "N", "height_ang": -4.51, "neighbours_ang": "4 B at 1.562", "bader_charge_e": -2.27}, {"element": "B", "height_ang": -4.5, "neighbours_ang": "3 N at 1.563, 1 N at 1.571", "bader_charge_e": 2.26}, {"element": "B", "height_ang": -3.23, "neighbours_ang": "1 N at 1.547, 3 N at 1.563", "bader_charge_e": 2.26}, {"element": "N", "height_ang": -3.22, "neighbours_ang": "2 B at 1.563, 2 B at 1.571", "bader_charge_e": -2.25}, {"element": "N", "height_ang": -1.97, "neighbours_ang": "1 B at 1.547, 3 B at 1.555", "bader_charge_e": -2.27}, {"element": "B", "height_ang": -1.94, "neighbours_ang": "2 N at 1.556, 1 N at 1.571, 1 N at 1.586", "bader_charge_e": 2.26}, {"element": "B", "height_ang": -0.67, "neighbours_ang": "1 N at 1.552, 2 N at 1.580, 1 B at 1.685", "bader_charge_e": 1.52}, {"element": "N", "height_ang": -0.67, "neighbours_ang": "1 N at 1.523, 2 B at 1.580, 1 B at 1.586", "bader_charge_e": -1.53}]}, "perfect_crystal_r2SCAN": {"space_group": "F-43m (216)", "unstrained_cell_to_which_the_indices_refer": {"a_ang": 3.61, "b_ang": 3.61, "c_ang": 3.61, "alpha": 90.0, "beta": 90.0, "gamma": 90.0}, "bulk_modulus_at_fixed_shape_and_sites_GPa": 391, "unstrained_gap_eV": 5.0, "atoms": [{"element": "B", "neighbours_ang": "4 N at 1.563", "bader_charge_e": 2.26}, {"element": "N", "neighbours_ang": "4 B at 1.563", "bader_charge_e": -2.26}]}, "structure_r2SCAN": {"space_group": "Pmma (51)", "cell_ang": [[2.552, 0.0, 0.0], [0.0, 3.61, 0.0], [0.0, 0.0, 58.85]], "atoms_ang": ["B 1.277 1.922 0.568", "N 0.000 2.825 0.567", "B 0.000 0.118 1.844", "N 1.277 1.020 1.844", "B 1.277 1.922 3.120", "N 0.000 2.825 3.120", "B 0.000 0.118 4.397", "N 1.277 1.020 4.396", "B 1.277 1.922 5.672", "N 0.000 2.825 5.673", "B 0.000 0.118 6.950", "N 1.277 1.020 6.948", "B 1.277 1.922 8.224", "N 0.000 2.825 8.227", "B 0.000 0.120 9.504", "N 1.277 1.021 9.497", "B 1.277 1.921 10.773", "N 0.000 2.823 10.787", "B 0.000 0.131 12.062", "N 1.277 1.020 12.030", "B 1.277 1.864 13.333", "N 0.000 2.794 13.334", "N 0.000 -0.089 14.673", "B 1.277 0.842 14.674", "N 1.277 1.685 15.977", "B 0.000 2.574 15.945", "N 0.000 -0.118 17.220", "B 1.277 0.784 17.234", "N 1.277 1.684 18.510", "B 0.000 2.585 18.503", "N 0.000 -0.120 19.781", "B 1.277 0.783 19.783", "N 1.277 1.685 21.060", "B 0.000 2.587 21.058", "N 0.000 -0.120 22.335", "B 1.277 0.783 22.335", "N 1.277 1.685 23.611", "B 0.000 2.588 23.611", "N 0.000 -0.120 24.887", "B 1.277 0.783 24.887", "N 1.277 1.685 26.164", "B 0.000 2.588 26.163", "N 0.000 -0.119 27.440", "B 1.277 0.783 27.440", "N 1.277 1.685 28.716", "B 0.000 2.588 28.716", "N 0.000 -0.119 29.992", "B 1.277 0.783 29.992", "N 1.277 1.685 31.268", "B 0.000 2.588 31.269", "N 0.000 -0.120 32.545", "B 1.277 0.783 32.545", "N 1.277 1.685 33.821", "B 0.000 2.588 33.821", "N 0.000 -0.120 35.097", "B 1.277 0.783 35.097", "N 1.277 1.685 36.373", "B 0.000 2.587 36.374", "N 0.000 -0.120 37.651", "B 1.277 0.783 37.649", "N 1.277 1.684 38.922", "B 0.000 2.585 38.929", "N 0.000 -0.118 40.212", "B 1.277 0.784 40.198", "N 1.277 1.685 41.455", "B 0.000 2.574 41.487", "N 0.000 -0.089 42.759", "B 1.277 0.842 42.758", "B 1.277 1.864 44.099", "N 0.000 2.794 44.098", "B 0.000 0.131 45.370", "N 1.277 1.020 45.402", "B 1.277 1.921 46.659", "N 0.000 2.823 46.645", "B 0.000 0.120 47.928", "N 1.277 1.021 47.935", "B 1.277 1.922 49.208", "N 0.000 2.825 49.205", "B 0.000 0.118 50.482", "N 1.277 1.020 50.484", "B 1.277 1.922 51.760", "N 0.000 2.825 51.759", "B 0.000 0.118 53.036", "N 1.277 1.020 53.036", "B 1.277 1.922 54.312", "N 0.000 2.825 54.312", "B 0.000 0.118 55.588", "N 1.277 1.020 55.588", "B 1.277 1.922 56.865", "N 0.000 2.825 56.865", "B 0.000 0.117 58.141", "N 1.277 1.020 58.141"]}, "notes_on_the_results": {"doubts": ["In HSE06 the DFT code warned of excitonic_instability. That is a numerical caution on a cell with little or no gap, and not a finding."]}, "run_times": ["r²SCAN relaxation of the perfect crystal, in the DFT code (2 atoms): 6 s on 8 vCPUs (AMD EPYC).", "a search of a boundary's structures on the learned potential PET-MAD (92 atoms): 95 s on 16 vCPUs (AMD EPYC).", "r²SCAN relaxation of a fault, with single points of it and of the perfect crystal, in the DFT code (92 atoms): 1,426 s on 16 vCPUs (AMD EPYC).", "r²SCAN relaxation of a fault under its strain or carriers, with single points of it and of the perfect crystal, in the DFT code, in which at least one calculation stopped for want of memory (92 atoms): 6,865 s on 16 vCPUs (Intel Xeon).", "HSE06 single points on r²SCAN's structures, in the DFT code (92 atoms): 2,308 s on 32 vCPUs (Intel Xeon).", "PBEsol search for the perfect crystal's volume, in the DFT code (2 atoms): 4 s on 8 vCPUs (AMD EPYC).", "PBEsol single points on r²SCAN's structures, in the DFT code, 2 runs (92 atoms): 106 to 220 s each on 32 vCPUs (AMD EPYC).", "LDA search for the perfect crystal's volume, in the DFT code (2 atoms): 3 s on 8 vCPUs (AMD EPYC).", "LDA single points on r²SCAN's structures, in the DFT code, 2 runs (92 atoms): 219 to 336 s each on 32 vCPUs (Intel Xeon)."]}